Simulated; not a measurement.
{"formula": "Fr2Hg3Sn2S8", "space_group": "P-1", "property": "Bader charges", "method": {"name": "r²SCAN+rVV10, with Bader's analysis of the density", "program": "our DFT code", "known_error": "In our tests on over 100 crystals, our DFT code's and VASP's mean charges of an element differed by 0.01 e in the median, and by about 0.3 e at most, in perchlorates, where our DFT code's match a calculation with all the electrons."}, "notes": ["Sites are numbered by element in the order of the structure's list, and are given only where an element's atoms differ by 0.05 e or more.", "A Bader charge is not an oxidation state: in a salt it's usually smaller, and in an alloy it also counts how the atoms share the space.", "Our own script averages the atoms' charges, and gives any maximum of the density on a bond between two like atoms of a non-metal or metalloid to those atoms.", "The values leave out spin–orbit coupling.", "The remaining notes are on the crystal's structure and ground state.", "Nearly all the compounds of Fr from which the hull is built are copies of like elements' compounds, so a missing competing phase is likelier than usual.", "The gap in r²SCAN+rVV10 is typically 20 to 30% too narrow, by our tests."], "structure": {"cell": {"a": 6.842, "b": 7.913, "c": 9.216, "alpha": 107.56, "beta": 92.98, "gamma": 109.14}, "sites": [["Fr", "2i", 0.39, 0.5454, 0.7551], ["Hg", "1a", 0, 0, 0], ["Hg", "2i", 0.1669, 0.9138, 0.6194], ["Sn", "2i", 0.2424, 0.8352, 0.2395], ["S", "2i", -0.0081, 0.7007, 0.0003], ["S", "2i", 0.1709, 0.6381, 0.3968], ["S", "2i", 0.2222, 0.1353, 0.3867], ["S", "2i", 0.4262, 0.1282, 0.8481]], "relaxed_in": "r²SCAN+rVV10", "starting_structure": "a guess, made by putting other elements into another crystal's structure, with its cell estimated from like compounds, by learned potentials and a fit to DFT's volumes"}, "values": {"mean_charges_e": {"Fr": 0.85, "Hg": 0.53, "Sn": 1.58, "S": -0.81}, "charges_of_unlike_sites_e": {"S1": -0.73, "S2": -0.82, "S3": -0.86, "S4": -0.82}, "mean_basin_volumes_Å3": {"Fr": 42.1, "Hg": 25.2, "Sn": 17.9, "S": 30.9}}, "ground_state": {"method": "r²SCAN+rVV10", "program": "our DFT code", "energy_above_hull_meV_per_atom": 0, "magnetic_order": "none"}, "run_times": {"this_property": ["Our DFT code, r²SCAN+rVV10 single point with Bader charges (15 atoms, 100 k-points): 63 s on 16 vCPUs (Intel Xeon)."]}}